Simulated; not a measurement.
{"formula": "La5AuSn3", "space_group": "P6_3/mcm", "property": "orbital make-up of the electronic states", "method": {"name": "r²SCAN, with Löwdin's projections of the states", "program": "our DFT code", "known_error": "In our tests on 61 crystals, our DFT code and VASP agreed within 0.05 eV on a centre and 1 point on a share nine times in ten, but another choice of orbitals often changes a share by 10 to 60% of itself, and typically moves a centre by 0.1 eV, or by 0.3 for an early metal's d and 0.7 for a metal's p."}, "notes": ["Our DFT code projects the states on free atoms' orbitals, made orthogonal by Löwdin's method, and our own script averages over energy, so counts and shares are approximate.", "A shell's centre is the mean energy of the middle 80% of its filled states, over all its element's atoms, and its marks are the means around their 10% and 90% points. Its count includes its share of the bonds, so a formally empty shell has one too.", "Energies are from the Fermi level, and states are counted down to −12 eV, or −17 for La 5d, Sn 5s and Sn 5p. A shell may have gaps between its marks, so its centre is a mean and needn't be a level. Weight in a distant band can pull a mark far out, and the centre too.", "Densities of states are of both spins, and are converged to about 5%, except beside narrow peaks and in dips. Those at the Fermi level are averaged over about 0.1 eV, so beside a steep edge they take in its tail.", "The rest of the states lies in shells that aren't named, such as most elements' outer s, or in no orbital, as between the atoms. Most metals' empty p shells aren't projected on, so their neighbours' counts and shares take in part of that weight.", "The d shell of La is wide enough to take in part of the neighbours' states, so its weight in the filled states and at the Fermi level can be too high.", "The f shell of La is empty in the free atom, so its count is mixed in from other states, and its weight in the filled states and at the Fermi level depends much on the projection.", "These states are calculated without spin–orbit coupling, which would split Au 5d and Sn 5p.", "The remaining notes are on the crystal's structure and ground state.", "r²SCAN can give a metal moments that are too large, or that the real one lacks, and can choose the wrong order."], "values": {"filled_shells": {"La 5d": {"electrons_per_atom": 2.1, "centre_eV": -1.72, "lower_mark_eV": -5.8, "upper_mark_eV": -0.3}, "La 4f": {"electrons_per_atom": 0.1, "centre_eV": -1.34, "lower_mark_eV": -4.6, "upper_mark_eV": -0.3}, "Au 5d": {"electrons_per_atom": 9.6, "centre_eV": -4.96, "lower_mark_eV": -5.3, "upper_mark_eV": -4.6}, "Sn 5s": {"electrons_per_atom": 1.4, "centre_eV": -6.85, "lower_mark_eV": -7.3, "upper_mark_eV": -5.7}, "Sn 5p": {"electrons_per_atom": 3.0, "centre_eV": -1.45, "lower_mark_eV": -2.5, "upper_mark_eV": -0.6}}, "states_at_the_fermi_level_per_eV_per_atom": 0.62, "mean_states_per_eV_per_atom_in_ranges_from_the_fermi_level": {"−1.5 to 0 eV": 0.86, "−0.3 to 0 eV": 0.55, "0 to 0.3 eV": 0.79, "0 to 1.5 eV": 1.01}, "shares_at_the_fermi_level_percent": {"La 5d": 77, "Sn 5p": 8, "La 4f": 6, "Au 5d": 1, "Sn 5s": 1, "the rest": 7}, "states_at_the_fermi_level_per_eV_per_atom_of_its_element": {"La 5d": 0.87, "La 4f": 0.07, "Au 5d": 0.037, "Sn 5s": 0.012, "Sn 5p": 0.16}}, "structure": {"cell": {"a": 9.733, "c": 7.007}, "sites": [["La", "4d", "1/3", "2/3", 0], ["La", "6g", 0.2682, 0, 0.25], ["Au", "2b", 0, 0, 0], ["Sn", "6g", 0.617, 0, 0.25]], "relaxed_in": "r²SCAN", "starting_structure": "a guess, made by putting other elements into another crystal's structure, and relaxing or resizing it with learned potentials"}, "ground_state": {"method": "r²SCAN", "program": "our DFT code", "energy_above_hull_meV_per_atom": 38, "magnetic_order": "ferromagnetic"}, "notes_on_the_results": {"notes": ["Within 1.5 eV of the Fermi level the density of states, per eV and atom and averaged over about 0.1 eV, is highest (1.76) at the upper end of that range. Within 1.5 eV of the Fermi level it is lowest (0.54) at −0.15 eV."]}, "run_times": {"this_property": ["Our DFT code, r²SCAN single point with density of states (18 atoms, 5×5×5 k-mesh, 640-point k-mesh for the density of states, spin-polarised): 1.8 min on 16 vCPUs (AMD EPYC)."]}}